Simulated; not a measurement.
{"formula": "CaBi2B4O10", "space_group": "P-1", "property": "infrared spectrum", "method": {"name": "r²SCAN, from the harmonic vibrations at Γ and the Born charges", "program": "dft", "known_error": "In our tests of r²SCAN on 200 measured infrared and Raman lines of 41 crystals, half of the frequencies were within 1.6% and nine in ten within 7%, soft ones worst, but no intensity was compared with a measurement."}, "notes": ["By symmetry, the optical modes are 51Ag, seen in Raman spectra alone; and 48Au, seen in infrared spectra alone.", "Only a few kinds of bond are examined in naming a mode's motion, so it may also stretch others.", "The lines are at their harmonic, transverse frequencies. Stability away from Γ wasn't calculated. Intensities are areas, averaged over directions and for a mole of the formula as it's written. A relative one has the largest as 100, and is null where symmetry forbids the line. Only the main shares of the kinetic energy are given.", "The values leave out spin–orbit coupling.", "The remaining notes are on the crystal's structure and ground state.", "With spin–orbit coupling a gap in r²SCAN is usually too narrow, so it needn't be nearer the real one than the gap without."], "caution": "Some of these results are doubtful; see the notes after them.", "structure": {"cell": {"a": 6.651, "b": 6.867, "c": 9.566, "alpha": 93.68, "beta": 108.69, "gamma": 100.78}, "sites": [["Ca", "2i", 0.0331, 0.3754, 0.1727], ["Bi", "2i", 0.2613, 0.8694, 0.3286], ["Bi", "2i", 0.3059, 0.4689, 0.6002], ["B", "2i", 0.1473, 0.8826, 0.6331], ["B", "2i", 0.204, 0.1786, 0.8309], ["B", "2i", 0.3891, 0.6998, 0.0627], ["B", "2i", 0.4063, 0.2561, 0.1055], ["O", "2i", 0.0652, 0.3056, 0.7518], ["O", "2i", 0.0728, 0.6775, 0.6074], ["O", "2i", 0.1112, 0.9684, 0.7577], ["O", "2i", 0.1967, 0.6522, 0.0814], ["O", "2i", 0.2181, 0.1856, 0.989], ["O", "2i", 0.2453, 0.988, 0.5479], ["O", "2i", 0.3524, 0.6112, 0.4114], ["O", "2i", 0.3945, 0.6946, 0.918], ["O", "2i", 0.4044, 0.2911, 0.2456], ["O", "2i", 0.4214, 0.2443, 0.8199]], "relaxed_in": "r²SCAN", "starting_structure": "a guess, made by putting other elements into another crystal's structure, and relaxing or resizing it with learned potentials"}, "values": {"infrared_active_lines": 48, "strongest_line_cm-1": 1260, "its_intensity_km_per_mol": 1821, "total_intensity_km_per_mol": 16679, "highest_polar_longitudinal_frequency_cm-1": 1497, "lines": [{"frequency_cm-1": 65, "symmetry": "Ag", "relative_intensity": null, "raman_active": true, "kinetic_energy": "Bi 82%"}, {"frequency_cm-1": 67, "symmetry": "Au", "relative_intensity": 8, "raman_active": false, "kinetic_energy": "Bi 85%"}, {"frequency_cm-1": 76, "symmetry": "Ag", "relative_intensity": null, "raman_active": true, "kinetic_energy": "Bi 86%"}, {"frequency_cm-1": 82, "symmetry": "Ag", "relative_intensity": null, "raman_active": true, "kinetic_energy": "Bi 82%"}, {"frequency_cm-1": 85, "symmetry": "Au", "relative_intensity": 0, "raman_active": false, "kinetic_energy": "Bi 87%"}, {"frequency_cm-1": 85, "symmetry": "Ag", "relative_intensity": null, "raman_active": true, "kinetic_energy": "Bi 75%"}, {"frequency_cm-1": 90, "symmetry": "Ag", "relative_intensity": null, "raman_active": true, "kinetic_energy": "Bi 75%, O 16%"}, {"frequency_cm-1": 112, "symmetry": "Au", "relative_intensity": 9, "raman_active": false, "kinetic_energy": "O 45%, Bi 33%"}, {"frequency_cm-1": 114, "symmetry": "Au", "relative_intensity": 6, "raman_active": false, "kinetic_energy": "O 52%, Bi 27%"}, {"frequency_cm-1": 116, "symmetry": "Ag", "relative_intensity": null, "raman_active": true, "kinetic_energy": "O 45%, Bi 40%"}, {"frequency_cm-1": 125, "symmetry": "Au", "relative_intensity": 2, "raman_active": false, "kinetic_energy": "Bi 57%, O 28%"}, {"frequency_cm-1": 126, "symmetry": "Ag", "relative_intensity": null, "raman_active": true, "kinetic_energy": "O 71%, B 15%"}, {"frequency_cm-1": 132, "symmetry": "Au", "relative_intensity": 14, "raman_active": false, "kinetic_energy": "O 54%, Bi 26%"}, {"frequency_cm-1": 133, "symmetry": "Ag", "relative_intensity": null, "raman_active": true, "kinetic_energy": "Bi 38%, O 37%, Ca 18%"}, {"frequency_cm-1": 145, "symmetry": "Ag", "relative_intensity": null, "raman_active": true, "kinetic_energy": "O 51%, Bi 33%"}, {"frequency_cm-1": 146, "symmetry": "Au", "relative_intensity": 2, "raman_active": false, "kinetic_energy": "O 69%", "motion": "bends B₄O₉ groups"}, {"frequency_cm-1": 152, "symmetry": "Au", "relative_intensity": 8, "raman_active": false, "kinetic_energy": "O 50%, Ca 29%, Bi 17%"}, {"frequency_cm-1": 153, "symmetry": "Ag", "relative_intensity": null, "raman_active": true, "kinetic_energy": "O 72%, B 18%"}, {"frequency_cm-1": 164, "symmetry": "Ag", "relative_intensity": null, "raman_active": true, "kinetic_energy": "Ca 49%, O 29%, Bi 16%"}, {"frequency_cm-1": 166, "symmetry": "Au", "relative_intensity": 17, "raman_active": false, "kinetic_energy": "O 51%, Ca 36%"}, {"frequency_cm-1": 174, "symmetry": "Ag", "relative_intensity": null, "raman_active": true, "kinetic_energy": "O 59%, Ca 20%"}, {"frequency_cm-1": 183, "symmetry": "Au", "relative_intensity": 5, "raman_active": false, "kinetic_energy": "O 77%, Bi 16%", "motion": "bends B₄O₉ groups"}, {"frequency_cm-1": 185, "symmetry": "Ag", "relative_intensity": null, "raman_active": true, "kinetic_energy": "O 59%, Ca 21%"}, {"frequency_cm-1": 189, "symmetry": "Au", "relative_intensity": 6, "raman_active": false, "kinetic_energy": "O 59%, Ca 23%"}, {"frequency_cm-1": 194, "symmetry": "Ag", "relative_intensity": null, "raman_active": true, "kinetic_energy": "O 67%, Ca 17%"}, {"frequency_cm-1": 199, "symmetry": "Au", "relative_intensity": 8, "raman_active": false, "kinetic_energy": "O 74%"}, {"frequency_cm-1": 203, "symmetry": "Au", "relative_intensity": 12, "raman_active": false, "kinetic_energy": "O 50%, Ca 40%"}, {"frequency_cm-1": 211, "symmetry": "Ag", "relative_intensity": null, "raman_active": true, "kinetic_energy": "O 71%, Ca 17%", "motion": "bends B₄O₉ groups"}, {"frequency_cm-1": 217, "symmetry": "Ag", "relative_intensity": null, "raman_active": true, "kinetic_energy": "O 87%", "motion": "bends B₄O₉ groups"}, {"frequency_cm-1": 223, "symmetry": "Ag", "relative_intensity": null, "raman_active": true, "kinetic_energy": "O 75%"}, {"frequency_cm-1": 225, "symmetry": "Au", "relative_intensity": 4, "raman_active": false, "kinetic_energy": "O 85%", "motion": "bends B₄O₉ groups"}, {"frequency_cm-1": 233, "symmetry": "Ag", "relative_intensity": null, "raman_active": true, "kinetic_energy": "O 83%"}, {"frequency_cm-1": 242, "symmetry": "Au", "relative_intensity": 7, "raman_active": false, "kinetic_energy": "O 88%", "motion": "bends B₄O₉ groups"}, {"frequency_cm-1": 247, "symmetry": "Au", "relative_intensity": 11, "raman_active": false, "kinetic_energy": "O 58%, Ca 32%"}, {"frequency_cm-1": 250, "symmetry": "Ag", "relative_intensity": null, "raman_active": true, "kinetic_energy": "Ca 55%, O 41%"}, {"frequency_cm-1": 260, "symmetry": "Au", "relative_intensity": 16, "raman_active": false, "kinetic_energy": "O 72%, Ca 17%"}, {"frequency_cm-1": 264, "symmetry": "Ag", "relative_intensity": null, "raman_active": true, "kinetic_energy": "O 77%, Ca 17%", "motion": "bends B₄O₉ groups"}, {"frequency_cm-1": 272, "symmetry": "Au", "relative_intensity": 2, "raman_active": false, "kinetic_energy": "O 87%", "motion": "bends B₄O₉ groups"}, {"frequency_cm-1": 284, "symmetry": "Ag", "relative_intensity": null, "raman_active": true, "kinetic_energy": "O 86%", "motion": "bends B₄O₉ groups"}, {"frequency_cm-1": 293, "symmetry": "Ag", "relative_intensity": null, "raman_active": true, "kinetic_energy": "O 87%"}, {"frequency_cm-1": 311, "symmetry": "Au", "relative_intensity": 5, "raman_active": false, "kinetic_energy": "O 76%"}, {"frequency_cm-1": 356, "symmetry": "Au", "relative_intensity": 5, "raman_active": false, "kinetic_energy": "O 87%", "motion": "bends B₄O₉ groups"}, {"frequency_cm-1": 361, "symmetry": "Ag", "relative_intensity": null, "raman_active": true, "kinetic_energy": "O 88%", "motion": "bends B₄O₉ groups"}, {"frequency_cm-1": 375, "symmetry": "Ag", "relative_intensity": null, "raman_active": true, "kinetic_energy": "O 97%", "motion": "stretches Bi–O"}, {"frequency_cm-1": 382, "symmetry": "Au", "relative_intensity": 9, "raman_active": false, "kinetic_energy": "O 91%", "motion": "bends B₄O₉ groups"}, {"frequency_cm-1": 390, "symmetry": "Ag", "relative_intensity": null, "raman_active": true, "kinetic_energy": "O 89%", "motion": "bends B₄O₉ groups"}, {"frequency_cm-1": 402, "symmetry": "Au", "relative_intensity": 9, "raman_active": false, "kinetic_energy": "O 95%", "motion": "stretches Bi–O"}, {"frequency_cm-1": 417, "symmetry": "Au", "relative_intensity": 8, "raman_active": false, "kinetic_energy": "O 95%", "motion": "bends B₄O₉ groups"}, {"frequency_cm-1": 427, "symmetry": "Ag", "relative_intensity": null, "raman_active": true, "kinetic_energy": "O 98%", "motion": "bends B₄O₉ groups"}, {"frequency_cm-1": 433, "symmetry": "Ag", "relative_intensity": null, "raman_active": true, "kinetic_energy": "O 95%", "motion": "bends B₄O₉ groups"}, {"frequency_cm-1": 435, "symmetry": "Au", "relative_intensity": 10, "raman_active": false, "kinetic_energy": "O 95%", "motion": "bends B₄O₉ groups"}, {"frequency_cm-1": 483, "symmetry": "Ag", "relative_intensity": null, "raman_active": true, "kinetic_energy": "O 83%, B 16%", "motion": "bends B₄O₉ groups"}, {"frequency_cm-1": 484, "symmetry": "Au", "relative_intensity": 3, "raman_active": false, "kinetic_energy": "O 80%, B 19%", "motion": "bends B₄O₉ groups"}, {"frequency_cm-1": 490, "symmetry": "Ag", "relative_intensity": null, "raman_active": true, "kinetic_energy": "O 88%", "motion": "bends B₄O₉ groups"}, {"frequency_cm-1": 500, "symmetry": "Au", "relative_intensity": 9, "raman_active": false, "kinetic_energy": "O 87%", "motion": "bends B₄O₉ groups"}, {"frequency_cm-1": 534, "symmetry": "Au", "relative_intensity": 7, "raman_active": false, "kinetic_energy": "O 82%, B 17%", "motion": "bends B₄O₉ groups"}, {"frequency_cm-1": 537, "symmetry": "Ag", "relative_intensity": null, "raman_active": true, "kinetic_energy": "O 81%, B 18%", "motion": "bends B₄O₉ groups"}, {"frequency_cm-1": 559, "symmetry": "Au", "relative_intensity": 27, "raman_active": false, "kinetic_energy": "O 91%", "motion": "stretches Bi–O"}, {"frequency_cm-1": 565, "symmetry": "Ag", "relative_intensity": null, "raman_active": true, "kinetic_energy": "O 86%", "motion": "bends B₄O₉ groups"}, {"frequency_cm-1": 582, "symmetry": "Au", "relative_intensity": 22, "raman_active": false, "kinetic_energy": "O 90%", "motion": "bends B₄O₉ groups"}, {"frequency_cm-1": 593, "symmetry": "Ag", "relative_intensity": null, "raman_active": true, "kinetic_energy": "O 89%", "motion": "stretches Bi–O"}, {"frequency_cm-1": 627, "symmetry": "Au", "relative_intensity": 5, "raman_active": false, "kinetic_energy": "O 81%, B 18%", "motion": "bends B₄O₉ groups"}, {"frequency_cm-1": 630, "symmetry": "Ag", "relative_intensity": null, "raman_active": true, "kinetic_energy": "O 82%, B 17%", "motion": "bends B₄O₉ groups"}, {"frequency_cm-1": 652, "symmetry": "Au", "relative_intensity": 1, "raman_active": false, "kinetic_energy": "O 73%, B 27%", "motion": "bends B₄O₉ groups"}, {"frequency_cm-1": 654, "symmetry": "Ag", "relative_intensity": null, "raman_active": true, "kinetic_energy": "O 76%, B 23%", "motion": "bends B₄O₉ groups"}, {"frequency_cm-1": 661, "symmetry": "Ag", "relative_intensity": null, "raman_active": true, "kinetic_energy": "B 84%, O 16%", "motion": "bends B₄O₉ groups"}, {"frequency_cm-1": 686, "symmetry": "Au", "relative_intensity": 12, "raman_active": false, "kinetic_energy": "B 63%, O 37%", "motion": "bends B₄O₉ groups"}, {"frequency_cm-1": 694, "symmetry": "Au", "relative_intensity": 6, "raman_active": false, "kinetic_energy": "B 69%, O 31%", "motion": "bends B₄O₉ groups"}, {"frequency_cm-1": 701, "symmetry": "Au", "relative_intensity": 4, "raman_active": false, "kinetic_energy": "B 66%, O 33%", "motion": "bends B₄O₉ groups"}, {"frequency_cm-1": 707, "symmetry": "Ag", "relative_intensity": null, "raman_active": true, "kinetic_energy": "O 84%, B 16%", "motion": "bends B₄O₉ groups"}, {"frequency_cm-1": 714, "symmetry": "Ag", "relative_intensity": null, "raman_active": true, "kinetic_energy": "B 77%, O 23%", "motion": "bends B₄O₉ groups"}, {"frequency_cm-1": 718, "symmetry": "Au", "relative_intensity": 6, "raman_active": false, "kinetic_energy": "O 55%, B 45%", "motion": "bends B₄O₉ groups"}, {"frequency_cm-1": 737, "symmetry": "Ag", "relative_intensity": null, "raman_active": true, "kinetic_energy": "B 68%, O 32%", "motion": "bends B₄O₉ groups"}, {"frequency_cm-1": 754, "symmetry": "Ag", "relative_intensity": null, "raman_active": true, "kinetic_energy": "O 94%"}, {"frequency_cm-1": 755, "symmetry": "Au", "relative_intensity": 0, "raman_active": false, "kinetic_energy": "O 94%"}, {"frequency_cm-1": 833, "symmetry": "Au", "relative_intensity": 44, "raman_active": false, "kinetic_energy": "O 62%, B 38%", "motion": "stretches B–O"}, {"frequency_cm-1": 838, "symmetry": "Ag", "relative_intensity": null, "raman_active": true, "kinetic_energy": "O 61%, B 39%", "motion": "stretches B–O"}, {"frequency_cm-1": 914, "symmetry": "Ag", "relative_intensity": null, "raman_active": true, "kinetic_energy": "O 60%, B 39%", "motion": "stretches B–O"}, {"frequency_cm-1": 917, "symmetry": "Au", "relative_intensity": 40, "raman_active": false, "kinetic_energy": "O 62%, B 38%", "motion": "stretches B–O"}, {"frequency_cm-1": 941, "symmetry": "Au", "relative_intensity": 23, "raman_active": false, "kinetic_energy": "B 55%, O 45%", "motion": "stretches B–O"}, {"frequency_cm-1": 942, "symmetry": "Ag", "relative_intensity": null, "raman_active": true, "kinetic_energy": "B 56%, O 44%", "motion": "stretches B–O"}, {"frequency_cm-1": 994, "symmetry": "Ag", "relative_intensity": null, "raman_active": true, "kinetic_energy": "O 72%, B 28%", "motion": "stretches B–O"}, {"frequency_cm-1": 995, "symmetry": "Au", "relative_intensity": 19, "raman_active": false, "kinetic_energy": "O 72%, B 28%", "motion": "stretches B–O"}, {"frequency_cm-1": 1013, "symmetry": "Au", "relative_intensity": 59, "raman_active": false, "kinetic_energy": "B 55%, O 45%", "motion": "stretches B–O"}, {"frequency_cm-1": 1020, "symmetry": "Ag", "relative_intensity": null, "raman_active": true, "kinetic_energy": "B 52%, O 48%", "motion": "stretches B–O"}, {"frequency_cm-1": 1062, "symmetry": "Ag", "relative_intensity": null, "raman_active": true, "kinetic_energy": "O 80%, B 19%", "motion": "stretches B–O"}, {"frequency_cm-1": 1066, "symmetry": "Au", "relative_intensity": 7, "raman_active": false, "kinetic_energy": "O 81%, B 19%", "motion": "stretches B–O antisymmetrically"}, {"frequency_cm-1": 1194, "symmetry": "Au", "relative_intensity": 74, "raman_active": false, "kinetic_energy": "B 76%, O 24%", "motion": "stretches B–O"}, {"frequency_cm-1": 1206, "symmetry": "Ag", "relative_intensity": null, "raman_active": true, "kinetic_energy": "B 74%, O 26%", "motion": "stretches B–O"}, {"frequency_cm-1": 1245, "symmetry": "Ag", "relative_intensity": null, "raman_active": true, "kinetic_energy": "B 64%, O 36%", "motion": "stretches B–O antisymmetrically"}, {"frequency_cm-1": 1260, "symmetry": "Au", "relative_intensity": 100, "raman_active": false, "kinetic_energy": "B 64%, O 36%", "motion": "stretches B–O antisymmetrically"}, {"frequency_cm-1": 1287, "symmetry": "Au", "relative_intensity": 99, "raman_active": false, "kinetic_energy": "B 76%, O 24%", "motion": "stretches B–O antisymmetrically"}, {"frequency_cm-1": 1300, "symmetry": "Ag", "relative_intensity": null, "raman_active": true, "kinetic_energy": "B 75%, O 25%", "motion": "stretches B–O antisymmetrically"}, {"frequency_cm-1": 1349, "symmetry": "Ag", "relative_intensity": null, "raman_active": true, "kinetic_energy": "B 70%, O 30%", "motion": "stretches B–O"}, {"frequency_cm-1": 1354, "symmetry": "Au", "relative_intensity": 22, "raman_active": false, "kinetic_energy": "B 72%, O 28%", "motion": "stretches B–O"}, {"frequency_cm-1": 1395, "symmetry": "Au", "relative_intensity": 74, "raman_active": false, "kinetic_energy": "B 71%, O 29%", "motion": "stretches B–O"}, {"frequency_cm-1": 1405, "symmetry": "Ag", "relative_intensity": null, "raman_active": true, "kinetic_energy": "B 73%, O 27%", "motion": "stretches B–O"}, {"frequency_cm-1": 1455, "symmetry": "Au", "relative_intensity": 70, "raman_active": false, "kinetic_energy": "B 75%, O 25%", "motion": "stretches B–O"}, {"frequency_cm-1": 1470, "symmetry": "Ag", "relative_intensity": null, "raman_active": true, "kinetic_energy": "B 74%, O 26%", "motion": "stretches B–O"}]}, "ground_state": {"method": "r²SCAN", "program": "dft", "energy_above_hull_meV_per_atom": 0, "magnetic_order": "none"}, "notes_on_the_results": {"notes": ["The second strongest line, at 1287 cm⁻¹, is 99% as strong as the strongest, so a small error could make them change places.", "The Born charges, as means over directions and each element's atoms, are 2.53 for Ca, 4.10 for Bi, 2.32 for B and −2.00 for O. A line's dipole needn't follow from the mean Born charges, since their principal values run from 3.28 to 5.31 for Bi, from 0.53 to 3.63 for B and from −3.57 to −0.56 for O.", "The remaining notes are on the crystal's structure and ground state.", "Without spin–orbit coupling, a wide gap in r²SCAN of an oxide of Bi is typically within about 10% of the measured edge of absorption."]}, "run_times": {"this_property": ["r²SCAN DFPT Γ-point phonons, permittivity and Born charges with their ground state (34 atoms, 24 k-points, further k-points of its own for the field's response): 46 s on 16 vCPUs (AMD EPYC)."]}}